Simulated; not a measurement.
{"property": "segregation of a dopant, solute or vacancy to a planar fault", "host": "C", "host_structure": "diamond-cubic", "fault": "intrinsic stacking fault on (1 1 1)", "guest": "B on a site of C, neutral, with its carrier, as in a heavily doped crystal", "series": ["Guests on sites of C at the intrinsic stacking fault on (1 1 1) in diamond-cubic C"], "definition": "A segregation energy is that of the cell with the guest at a site, less that with it at the reference, 10.6 Å from the fault's middle. A negative one means that the fault binds the guest. The record is for this charge alone, which needn't be the stable one. The dopant's carrier stays in the cell, at 6.7×10²⁰ per cm³, so a shallow one stands for a heavily doped crystal, and not for a lone neutral dopant.", "method": "r²SCAN in VASP 6.6.1, with plane waves and PAW, in a fixed periodic cell of 264 sites, in which the faults lie 23 Å apart and the guest 8.7 Å from its images. The learned potential PET-MAD, which knows no charge, relaxed 24 starts, with the guest or its neighbours pushed off each site. r²SCAN relaxed every atom, from each ideal site, shaken and without symmetry. It took the PAW files C and B, and our own optimiser moved the atoms. Any Bader charges are critic2's, on VASP's grid, and any moments are within the PAW spheres. The plane waves had a cutoff of 500 eV, with Gaussian smearing of 0.05 eV, and energies are taken to zero width. It was relaxed on 4×4×1 k-points, and its energy is on 8×8×2. Each final structure was run with and without spin, on the coarser mesh, unless it had closed shells and a gap of over 0.4 eV, and the lower state kept. HSE06 and PBEsol repeated the main sites as single points on r²SCAN's structures, at 500 and 500 eV. The structures were scaled by 0.998 for PBEsol, which brings the pure host to that functional's own volume. HSE06 began from r²SCAN's spin, at the one k-point (¼, ¼, ¼) and with a coarser grid for the orbitals, and its energies add r²SCAN's change from those to its own mesh and grid. There is no spin–orbit coupling, and no vibration or temperature. Neighbours are listed out to 1.88 Å, or to 1.22 times the nearest one's distance if that is more. The clean fault's and the perfect crystal's values are from smaller cells, with their own meshes and cutoffs.", "known_errors": "No segregation energy has been checked against a measurement. Wider or longer cells moved ten guests' energies by 0.003 eV (3%) on average, and at most by 0.019. A search with about three times the starts, and harder shakes, changed one of 32 cases drawn at random by over 0.01 eV: an interstitial H, by 0.08. None of those guests had a lone pair. Any checks and tests that are quoted were made in another program, our DFT code, on like cells. On 33 cases in semiconductors, the two programs' segregation energies differed on average by 0.005 eV (2%) in r²SCAN and 0.004 (2%) in HSE06, and at most by 0.04 of 1.5 eV.", "doubts": ["Some of these results are doubtful; see the notes after them."], "segregation_energy_on_the_site_nearest_the_fault's_middle_eV": {"r2SCAN": -0.201, "HSE06": -0.207, "PBEsol": -0.197}, "agreement": "The methods agree on the sign. They span 0.01, or 5% of their mean size.", "sites": [{"height_ang": -0.26, "segregation_energy_eV": {"r2SCAN": -0.201, "HSE06": -0.207, "PBEsol": -0.197}, "r2SCAN": {"without_the_guest": {"stacking": "hexagonal", "neighbours_ang": "3 C at 1.545, 1 C at 1.564"}, "neighbours_ang": "4 C at 1.591", "move_off_the_site_ang": 0.01, "bader_charge_e": 2.0, "segregation_on_the_coarser_mesh_eV": -0.213}}, {"height_ang": -1.82, "segregation_energy_eV": {"r2SCAN": -0.142, "HSE06": -0.145, "PBEsol": -0.14}, "r2SCAN": {"without_the_guest": {"stacking": "hexagonal", "neighbours_ang": "3 C at 1.543, 1 C at 1.564"}, "neighbours_ang": "4 C at 1.587", "move_off_the_site_ang": 0.01, "bader_charge_e": 2.0, "segregation_on_the_coarser_mesh_eV": -0.153}}, {"height_ang": -2.34, "segregation_energy_eV": {"r2SCAN": -0.1}, "r2SCAN": {"without_the_guest": {"stacking": "cubic", "neighbours_ang": "4 C at 1.542"}, "neighbours_ang": "1 C at 1.570, 3 C at 1.589", "move_off_the_site_ang": 0.01, "bader_charge_e": 2.0, "segregation_on_the_coarser_mesh_eV": -0.112}}, {"height_ang": -3.88, "segregation_energy_eV": {"r2SCAN": -0.028}, "r2SCAN": {"without_the_guest": {"stacking": "cubic", "neighbours_ang": "4 C at 1.541"}, "neighbours_ang": "1 C at 1.569, 3 C at 1.584", "move_off_the_site_ang": 0.0, "bader_charge_e": 2.0, "segregation_on_the_coarser_mesh_eV": -0.035}}, {"height_ang": -10.05, "segregation_energy_eV": {"r2SCAN": 0.0}, "r2SCAN": {"without_the_guest": {"stacking": "cubic", "neighbours_ang": "4 C at 1.542"}, "neighbours_ang": "1 C at 1.574, 3 C at 1.584", "move_off_the_site_ang": 0.01, "bader_charge_e": 2.0, "segregation_on_the_coarser_mesh_eV": -0.001}}, {"height_ang": 10.57, "role": "the reference", "stands_at_eV": 0.0, "r2SCAN": {"without_the_guest": {"stacking": "cubic", "neighbours_ang": "4 C at 1.542"}, "neighbours_ang": "1 C at 1.573, 3 C at 1.584", "move_off_the_site_ang": 0.01, "bader_charge_e": 2.0}}], "relaxation_volume_at_the_reference_from_the_cell's_pressure_r2SCAN_ang3": 1.7, "clean_fault_r2SCAN": {"energy_mJ_per_m2": 287, "expansion_along_the_normal_ang": 0.058, "volume_for_each_site_ang3": 5.66}, "perfect_crystal_r2SCAN": {"space_group": "Fd-3m (227)", "unstrained_cell_to_which_the_indices_refer": {"a_ang": 3.561, "b_ang": 3.561, "c_ang": 3.561, "alpha": 90.0, "beta": 90.0, "gamma": 90.0}, "bulk_modulus_at_fixed_shape_and_sites_GPa": 452, "unstrained_gap_on_its_own_denser_mesh_eV": 4.36}, "structures_r2SCAN": {"about": "The atoms are those nearest the guest, in Å from it, with z along the fault's normal.", "cell_ang": [[7.554, -4.361, 0.0], [0.0, 8.722, 0.0], [0.0, 0.0, 22.672]], "at_a_height_of_-0.26_ang": ["B 0.000 0.000 0.000", "C 0.000 0.000 -1.589", "C 1.293 0.746 0.551", "C 0.000 -1.492 0.551", "C -1.292 0.746 0.551", "C 1.269 2.181 0.012", "C -1.255 -2.189 0.012", "C -2.523 0.008 0.012", "C -1.268 2.181 0.012", "C 2.524 0.008 0.012", "C 1.255 -2.189 0.012", "C 1.257 0.725 -2.087", "C 0.001 -1.451 -2.087", "C -1.256 0.726 -2.087", "C 1.268 0.732 2.094", "C 0.000 -1.464 2.095", "C -1.268 0.732 2.095", "C 0.000 0.000 2.614"], "at_the_reference": ["B 0.000 0.000 0.000", "C 0.000 0.000 1.573", "C 1.290 0.745 -0.537", "C 0.000 -1.490 -0.537", "C -1.290 0.745 -0.537", "C 1.256 -0.726 2.063", "C 1.267 2.182 -0.009", "C 2.523 0.007 -0.009", "C -1.257 -0.726 2.064", "C -1.256 -2.188 -0.009", "C 1.256 -2.188 -0.009", "C -2.523 0.007 -0.009", "C 0.000 1.451 2.063", "C -1.267 2.182 -0.009", "C 1.268 0.732 -2.063", "C 0.000 -1.464 -2.062", "C -1.268 0.732 -2.062"]}, "notes_on_the_results": {"doubts": ["In HSE06 a structure had a closed gap at its one k-point."]}, "run_times": ["r²SCAN relaxation of the perfect crystal, in VASP (2 atoms): 87 s on 16 vCPUs (AMD EPYC).", "r²SCAN relaxation of a fault, with single points of it and of the perfect crystal, in VASP (22 atoms): 213 s on 32 vCPUs (AMD EPYC).", "a search of a guest's sites and forms on the learned potential PET-MAD (264 atoms): 275 s on 16 vCPUs (AMD EPYC).", "r²SCAN runs of the wide cell without a guest, in VASP, 2 runs (264 atoms): 2,550 to 17,678 s each on 32 vCPUs (AMD EPYC).", "r²SCAN relaxation and single point of a guest at one site, in VASP, 6 runs (264 atoms): 17,934 to 30,732 s each on 32 vCPUs (AMD EPYC).", "HSE06 single points on r²SCAN's structures, in VASP, 3 runs (264 atoms): 1,757 to 1,863 s each on 32 vCPUs (AMD EPYC).", "PBEsol search for the perfect crystal's volume, in VASP (2 atoms): 15 s on 16 vCPUs (AMD EPYC).", "PBEsol single points on r²SCAN's structures, in VASP, 3 runs (264 atoms): 7,059 to 9,345 s each on 32 vCPUs (AMD EPYC, Intel Xeon)."]}